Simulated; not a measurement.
{"material": "Fd-3m C(100) on P-4m2 Si₃Ge(110) [diamond structure (100)]", "family": "junctions of semiconductors and insulators", "design": {"substrate": "Si3Ge", "film": "C", "fit": 1}, "method": "One abrupt interface between two stoichiometric slabs in vacuum, at 0 K, with the film strained to the substrate. Indices are on the axes of each space group's standard setting. Each crystal was relaxed beforehand in r²SCAN+rVV10 in VASP. The learned potential PET-MAD ranked its faces and endings, and with D3 chose the arrangement, and but for magnetic metals and some other magnets set the film's thinning and inner displacements and each slab's far face, which DFT holds as they are. r²SCAN+rVV10 in our DFT code (PAW, 480 eV, dipole correction) relaxed up to 6 Å on each side of the interface, and the same atoms of each slab alone, for up to three pairs of endings. The values are those of the pair with the highest work of separation less the cost of its two cuts, which is the potential's less what the bare slabs gain in DFT. A bare slab of diamond, Si, Ge or SiC is then run again, as a single point, from parallel and opposed spins on its atoms that lack a fourth neighbour. If that lowers it by over 0.02 J/m², the joined cell is run from the same start. The bare slab is also started with 2 µB on any atom that has only two neighbours, and relaxed from that. A cell that spin lowers by over 0.005 J/m², and leaves with a force of over 0.3 eV/Å, is relaxed again with it, and each cell's lowest state counts. That is done for the first pair of endings, and for any other that trails it by less than the first's bare slabs gain plus 0.15 J/m², and their ranking then counts each joined cell's gain too. Band edges are those of the unstrained bulk crystals in HSE06, plus any spin–orbit shift, lined up by the atoms' potentials in each slab's middle, and followed to the interface along any field there. The spin–orbit shifts of Si₃Ge are from r²SCAN in VASP.", "check_against_measurements": {"summary": "The valence offsets were compared with published measurements on 103 pairs, whatever face was measured, and the conduction offsets on 40, many of them derived from measured gaps. They were 0.91 and 0.93 eV off (root mean square). Half of the valence offsets were within 0.38 eV, but 19 missed by over 1 eV, and the worst by 3.9 eV. Sorted afterwards, those with a face that is said to be made neutral by a partly filled plane, or with a warning of a field, did no better than predicting no change, and those with a gap of over 6 eV were about 1.2 eV off. The work and the dipole are unchecked. About a fifth of the library was added after this comparison: most of its magnets, ordered alloys and semimetals, every crystal of over 24 atoms, and those with Pr, Nd or a noble gas.", "properties": {"valence offset": {"bar": "missed, with a mean error in a change of 0.92 eV, against a bar of 0.35 and 1.76 for predicting no change", "least_change_taken_as_resolved": "0.95 eV"}, "conduction offset": {"bar": "missed, with a mean error in a change of 0.70 eV, against a bar of 0.35 and 1.42 for predicting no change", "least_change_taken_as_resolved": "0.95 eV"}}}, "known_limit": "Our DFT code often warns that a k-mesh, which is shifted off Γ, lacks the crystal's symmetry. For 107 bulk crystals with that warning, the HSE06 gaps were within 0.1 eV of VASP's. Its effect on the slabs is untested.", "warnings": ["Under this face, Si₃Ge's ordered cell has planes with unlike shares of Si and Ge, where a random alloy's are alike. So its bare levels and the values belong to this ordering and ending, and needn't be the alloy's.", "Si₃Ge is a small ordered cell, which stands for a crystal whose mixed atoms are usually disordered. Its gap and band edges may differ from a random one's by a few tenths of an eV.", "Nothing tests how far the two crystals would react in time, or whether this interface could be grown. Other faces, endings or oxygen contents can give very different values."], "caution": "Some of these results are doubtful; see the notes after them.", "substrate": {"formula": "Si3Ge", "space_group": "P-4m2", "lattice_lengths_A": [3.868, 3.868, 5.496], "face": "(110)", "cells_in_the_ending": 1, "outer_planes_before_relaxing": "Si, SiGe at 1.4 Å, Si₂ at 2.7 Å (the cut goes through a plane of Si₂, and leaves it partly filled, with Si)", "on_the_relaxed_bare_face": "each element's outermost atom lies at a depth of 0.0 Å for Ge and 0.1 Å for Si", "hse06_gap_eV": 0.82, "r2scan_rvv10_gap_without_spin_orbit_coupling_eV": 0.47, "spin_orbit_coupling_included": true, "bare_ionisation_energy_eV": null, "bare_electron_affinity_eV": null}, "film": {"formula": "C", "space_group": "Fd-3m", "lattice_lengths_A": [3.559, 3.559, 3.559], "face": "(100)", "cells_in_the_ending": 1, "outer_planes_before_relaxing": "C, C at 0.9 Å, C at 1.8 Å, C at 2.7 Å", "note": "The lattice lengths are the unstrained crystal's, and the bare levels the strained film's.", "hse06_gap_eV": 5.3, "r2scan_rvv10_gap_without_spin_orbit_coupling_eV": 4.34, "spin_orbit_coupling_included": false, "bare_ionisation_energy_eV": 6.32, "bare_electron_affinity_eV": 1.01}, "fit": "5 cells of C(100) on 1 of Si₃Ge(110), with [031] along [1-10], in 30.1 Å² and 130 atoms; the film is strained by −2.3% and −2.8% in the plane and +0.6% along its normal", "values": {"valence_offset_eV": -0.6, "conduction_offset_eV": 3.88, "work_of_separation_J_per_m2": null, "shortest_distance_across_A": 1.86, "interface_dipole_eV": null, "alignment": "straddling (type I), with the lower conduction edge in Si₃Ge and the higher valence edge in Si₃Ge"}, "standard_errors": {}, "definitions": {"valence_offset_eV": "The film's valence edge less the substrate's.", "conduction_offset_eV": "The film's conduction edge less the substrate's.", "work_of_separation_J_per_m2": "The energy to part the interface into two relaxed slabs, with the film still strained.", "shortest_distance_across_A": "The shortest distance between an atom of the substrate and one of the film.", "interface_dipole_eV": "How far joining raises the film's levels against the substrate's, from where a common vacuum level puts them."}, "search": ["Si₃Ge ends, before relaxing and in one cell of its face, in Si, SiGe at 1.4 Å, Si₂ at 2.7 Å (the cut goes through a plane of Si₂, and leaves it partly filled, with Si)", "C ends, before relaxing and in one cell of its face, in C, C at 0.9 Å, C at 1.8 Å, C at 2.7 Å", "Si₃Ge's indices are on its ordered cell's axes, and its (110) is the (100) face of its parent diamond structure", "the far face of Si₃Ge, away from the interface, is capped with hydrogen, which the count of atoms includes", "the far face of C, away from the interface, is capped with hydrogen, which the count of atoms includes"], "other_endings": [], "bonding": "shortest distance across 1.86 Å (C–Si, the film's atom first); contacts within 1.17 times their covalent radii and 0.7 Å of both atoms' shortest: C–Si 10.0 per nm² at 1.86–1.98 Å, C–Ge 3.3 per nm² at 2.11 Å", "structure": {"cell_A": [[5.47, 0.0, 0.0], [0.0, 5.496, 0.0], [0.0, 0.0, 53.76]], "symbols": "Si Ge Si Si Si Ge Si Si Si Ge Si Si Si Ge Si Si Si Ge Si Si Si Ge Si Si Si Ge Si Si Si Ge Si Si Si Ge Si Si H H H H C C C C C C C C C C C C C C C C H H C C C C C C C C C C C C C C C C H H C C C C C C C C C C C C C C C C H H C C C C C C C C C C C C C C C C H H C C C C C C C C C C C C C C C C H H", "substrate_atoms": 40, "positions_from_the_learned_potential_A": [[4.04, 1.4, 7.55], [5.4, 0.07, 8.92], [2.78, 2.71, 8.97], [1.35, 1.4, 10.29], [4.13, 4.1, 10.29], [2.73, 5.49, 11.65], [0.01, 2.76, 11.67], [4.1, 1.41, 13.02], [1.37, 4.09, 13.03], [0.0, 0.0, 14.4], [2.74, 2.75, 14.4], [1.37, 1.4, 15.76], [4.1, 4.09, 15.76], [2.74, 0.0, 17.13], [0.0, 2.75, 17.13], [4.1, 1.4, 18.5], [1.37, 4.09, 18.5], [0.0, 0.0, 19.87], [2.74, 2.75, 19.87], [1.37, 1.4, 21.23], [4.1, 4.09, 21.23], [2.74, 0.0, 22.6], [0.0, 2.75, 22.6], [4.1, 1.4, 23.97], [1.37, 4.09, 23.97], [0.0, 0.0, 25.34], [2.74, 2.75, 25.34], [1.38, 1.4, 26.75], [4.09, 4.09, 26.67], [2.8, 5.45, 28.11], [5.42, 2.78, 28.05], [4.12, 1.43, 29.49], [1.32, 4.09, 29.43], [0.24, 0.22, 30.83], [2.53, 2.57, 30.78], [4.01, 4.21, 31.43], [3.18, 0.55, 6.69], [4.9, 2.25, 6.68], [0.78, 4.77, 7.93], [1.96, 3.56, 8.07], [0.72, 3.05, 46.04], [0.3, 1.88, 45.2], [4.68, 2.43, 44.3], [5.22, 3.53, 43.41], [0.85, 2.98, 42.52], [0.3, 1.88, 41.63], [4.68, 2.43, 40.73], [5.22, 3.53, 39.84], [0.85, 2.98, 38.94], [0.3, 1.88, 38.05], [4.68, 2.43, 37.15], [5.23, 3.53, 36.25], [0.84, 2.96, 35.35], [0.32, 1.86, 34.4], [4.68, 2.45, 33.54], [5.13, 3.56, 32.72], [1.04, 2.9, 47.08], [5.29, 3.49, 46.28], [1.81, 5.25, 46.04], [1.4, 4.08, 45.2], [0.3, 4.63, 44.3], [0.85, 0.23, 43.41], [1.94, 5.18, 42.52], [1.39, 4.08, 41.63], [0.3, 4.63, 40.73], [0.85, 0.24, 39.84], [1.94, 5.18, 38.94], [1.39, 4.08, 38.05], [0.3, 4.63, 37.15], [0.84, 0.23, 36.26], [1.93, 5.16, 35.38], [1.39, 4.02, 34.48], [0.35, 4.58, 33.52], [1.21, 0.04, 32.69], [2.13, 5.1, 47.08], [0.91, 0.2, 46.28], [4.0, 4.15, 46.04], [3.59, 2.98, 45.2], [2.49, 3.53, 44.3], [3.04, 4.63, 43.41], [4.13, 4.08, 42.52], [3.58, 2.98, 41.63], [2.49, 3.53, 40.73], [3.04, 4.63, 39.84], [4.13, 4.08, 38.94], [3.58, 2.98, 38.05], [2.49, 3.53, 37.15], [3.04, 4.64, 36.27], [4.15, 4.11, 35.37], [3.59, 3.04, 34.52], [2.51, 3.54, 33.57], [2.73, 4.81, 32.74], [4.32, 4.0, 47.08], [3.1, 4.59, 46.28], [5.09, 0.85, 46.04], [4.68, 5.18, 45.2], [3.59, 0.23, 44.3], [4.13, 1.33, 43.41], [5.22, 0.78, 42.52], [4.68, 5.18, 41.63], [3.58, 0.24, 40.73], [4.13, 1.33, 39.84], [5.22, 0.78, 38.94], [4.68, 5.18, 38.05], [3.58, 0.24, 37.15], [4.14, 1.34, 36.25], [5.23, 0.79, 35.33], [4.68, 5.2, 34.43], [3.53, 0.28, 33.6], [3.76, 1.53, 32.87], [5.42, 0.7, 47.08], [4.19, 1.29, 46.28], [2.91, 1.95, 46.04], [2.49, 0.78, 45.2], [1.4, 1.33, 44.3], [1.94, 2.43, 43.41], [3.04, 1.88, 42.52], [2.49, 0.78, 41.63], [1.39, 1.33, 40.73], [1.94, 2.43, 39.84], [3.04, 1.88, 38.94], [2.49, 0.78, 38.05], [1.39, 1.33, 37.15], [1.94, 2.43, 36.27], [3.03, 1.9, 35.39], [2.47, 0.79, 34.55], [1.47, 1.29, 33.52], [2.38, 2.24, 32.71], [3.23, 1.8, 47.08], [2.0, 2.39, 46.28]], "relaxed_positions_A": [[4.04, 1.4, 7.55], [5.4, 0.07, 8.92], [2.78, 2.71, 8.97], [1.35, 1.4, 10.29], [4.13, 4.1, 10.29], [2.73, 5.49, 11.65], [0.01, 2.76, 11.67], [4.1, 1.41, 13.02], [1.37, 4.09, 13.03], [0.0, 0.0, 14.4], [2.74, 2.75, 14.4], [1.37, 1.4, 15.76], [4.1, 4.09, 15.76], [2.74, 0.0, 17.13], [0.0, 2.75, 17.13], [4.1, 1.4, 18.5], [1.37, 4.09, 18.5], [0.0, 0.0, 19.87], [2.74, 2.75, 19.87], [1.37, 1.4, 21.23], [4.1, 4.09, 21.23], [2.74, 0.0, 22.6], [0.0, 2.75, 22.6], [4.1, 1.4, 23.97], [1.37, 4.09, 23.97], [0.0, 0.0, 25.34], [2.74, 2.75, 25.34], [1.38, 1.39, 26.76], [4.09, 4.1, 26.66], [2.8, 5.44, 28.11], [5.4, 2.78, 28.05], [4.11, 1.44, 29.49], [1.3, 4.09, 29.42], [0.25, 0.22, 30.83], [2.53, 2.61, 30.79], [3.96, 4.27, 31.46], [3.18, 0.55, 6.69], [4.9, 2.25, 6.68], [0.78, 4.77, 7.93], [1.96, 3.56, 8.07], [0.7, 3.09, 46.09], [0.28, 1.92, 45.25], [4.66, 2.48, 44.35], [5.2, 3.58, 43.46], [0.82, 3.03, 42.56], [0.28, 1.93, 41.67], [4.65, 2.48, 40.78], [5.2, 3.58, 39.88], [0.82, 3.03, 38.99], [0.28, 1.93, 38.09], [4.65, 2.48, 37.2], [5.2, 3.57, 36.3], [0.82, 3.0, 35.4], [0.29, 1.91, 34.44], [4.64, 2.5, 33.61], [5.1, 3.6, 32.77], [1.02, 2.94, 47.13], [5.26, 3.54, 46.33], [1.79, 5.29, 46.09], [1.38, 4.12, 45.25], [0.28, 4.67, 44.35], [0.82, 0.28, 43.46], [1.92, 5.22, 42.56], [1.37, 4.13, 41.67], [0.28, 4.68, 40.78], [0.82, 0.28, 39.88], [1.92, 5.23, 38.99], [1.37, 4.13, 38.09], [0.28, 4.68, 37.2], [0.82, 0.27, 36.3], [1.91, 5.21, 35.42], [1.36, 4.07, 34.52], [0.32, 4.63, 33.57], [1.18, 0.07, 32.72], [2.11, 5.14, 47.13], [0.89, 0.24, 46.33], [3.98, 4.19, 46.09], [3.56, 3.02, 45.25], [2.47, 3.57, 44.35], [3.01, 4.67, 43.46], [4.11, 4.13, 42.56], [3.56, 3.03, 41.67], [2.47, 3.58, 40.78], [3.01, 4.68, 39.88], [4.11, 4.13, 38.99], [3.56, 3.03, 38.09], [2.47, 3.58, 37.2], [3.01, 4.68, 36.31], [4.12, 4.15, 35.41], [3.56, 3.08, 34.55], [2.47, 3.59, 33.61], [2.7, 4.86, 32.78], [4.3, 4.04, 47.13], [3.07, 4.64, 46.33], [5.07, 0.89, 46.09], [4.66, 5.22, 45.25], [3.56, 0.28, 44.35], [4.11, 1.38, 43.46], [5.2, 0.83, 42.56], [4.65, 5.23, 41.67], [3.56, 0.28, 40.78], [4.11, 1.38, 39.88], [5.2, 0.83, 38.99], [4.65, 5.23, 38.09], [3.56, 0.28, 37.2], [4.12, 1.38, 36.29], [5.22, 0.83, 35.37], [4.66, 5.24, 34.47], [3.5, 0.32, 33.65], [3.74, 1.57, 32.91], [5.39, 0.74, 47.13], [4.17, 1.34, 46.33], [2.88, 1.99, 46.09], [2.47, 0.82, 45.25], [1.37, 1.38, 44.35], [1.92, 2.48, 43.46], [3.01, 1.93, 42.56], [2.47, 0.83, 41.67], [1.37, 1.38, 40.78], [1.92, 2.48, 39.88], [3.01, 1.93, 38.99], [2.47, 0.83, 38.09], [1.37, 1.38, 37.2], [1.91, 2.48, 36.31], [3.01, 1.95, 35.43], [2.45, 0.83, 34.58], [1.43, 1.33, 33.55], [2.34, 2.29, 32.74], [3.2, 1.84, 47.13], [1.98, 2.44, 46.33]], "largest_force_eV_per_A": 0.23}, "spins_of_the_dangling_bonds": ["from a start with 2 µB on any atom with only two neighbours, and in our DFT code's spheres, the 5 atoms with dangling bonds on C's joining face keep 0.19 to 0.62 µB, of both signs, when it's bare, and 0.01 to 0.32 µB in the joined cell, which started with parallel spins", "spin on the dangling bonds of its joining face lowers C's bare slab by 0.18 J/m², once it's relaxed again", "starting the dangling bonds with spin lowers the joined cell by 0.29 J/m², once it's relaxed again"], "notes_on_the_results": {"warnings": ["Si₃Ge's bare levels, and so the dipole, are those of its partly filled plane, and may be far from a real surface's. So may the line-up, where the crystals hardly bond.", "Alone, the slab of C has states deep in its gap, as a face that isn't fully reconstructed does. Its bare levels, the dipole and the work may therefore be far from a real surface's, and so may the line-up where the crystals hardly bond.", "Alone, the slab of Si₃Ge has rearranged, moving an atom of Si by 1.5 Å. Its bare levels are that slab's, and the work is measured against it.", "The dangling bonds' spins were started only in the collinear ways that the method names, on structures that were found without them. r²SCAN often favours magnetism too much, and the real face may have none.", "The bare face of C has an atom with only two neighbours. Such an atom's two spins can lie parallel or paired at nearly the same energy, with quite different levels."], "why_null": "Values of work_of_separation_J_per_m2, bare_ionisation_energy_eV, bare_electron_affinity_eV and interface_dipole_eV that aren't known to be sound are left out."}, "run_times": ["structure search with the learned potential PET-MAD and D3 (130 atoms): 369 s on 16 vCPUs (Intel Xeon).", "r²SCAN+rVV10 potentials and edges of a bulk crystal in our DFT code, 2 runs (2 to 4 atoms): 4 to 7 s each on 16 vCPUs (AMD EPYC).", "HSE06 band edges of a bulk crystal in our DFT code, 2 runs (2 to 4 atoms): 4 to 7 s each on 16 vCPUs (AMD EPYC).", "r²SCAN+rVV10 relaxation of a slab in our DFT code, 3 runs (40 to 130 atoms): 73 to 489 s each on 16 vCPUs (AMD EPYC).", "r²SCAN+rVV10 single point of a slab in our DFT code, 3 runs (40 to 130 atoms): 30 to 58 s each on 16 vCPUs (AMD EPYC).", "r²SCAN+rVV10 single point of a slab, from further starts of its spins, in our DFT code, 7 runs (90 to 130 atoms): 35 to 116 s each on 16 vCPUs (AMD EPYC, Intel Xeon).", "r²SCAN+rVV10 relaxation of a slab, from further starts of its spins, in our DFT code, 6 runs (90 to 130 atoms): 614 to 1,704 s each on 16 vCPUs (AMD EPYC, Intel Xeon).", "HSE06 band edges of Si₃Ge, at listed points and over the zone, in our DFT code (4 atoms): 11 s on 16 vCPUs (AMD EPYC).", "HSE06 band edges of C, at listed points and over the zone, in our DFT code (2 atoms): 6 s on 16 vCPUs (AMD EPYC)."]}